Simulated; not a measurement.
{"material": "Fm-3m MgO(100) on F-43m AlAs(110)", "family": "junctions of semiconductors and insulators", "design": {"substrate": "AlAs", "film": "MgO", "fit": 1}, "method": "One abrupt interface between two stoichiometric slabs in vacuum, at 0 K, with the film strained to the substrate. Indices are on the axes of each space group's standard setting. Each crystal was relaxed beforehand in r²SCAN+rVV10 in VASP. The learned potential PET-MAD ranked its faces and endings, and with D3 chose the arrangement, and but for magnetic metals and some other magnets set the film's thinning and inner displacements and each slab's far face, which DFT holds as they are. r²SCAN+rVV10 in our DFT code (PAW, 480 eV, dipole correction) relaxed up to 6 Å on each side of the interface, and the same atoms of each slab alone, for up to three pairs of endings. The values are those of the pair with the highest work of separation less the cost of its two cuts, which is the potential's less what the bare slabs gain in DFT. Band edges are those of the unstrained bulk crystals in HSE06, plus any spin–orbit shift from r²SCAN in VASP, lined up by the atoms' potentials in each slab's middle, and followed to the interface along any field there.", "check_against_measurements": {"summary": "The valence offsets were compared with published measurements on 103 pairs, whatever face was measured, and the conduction offsets on 40, many of them derived from measured gaps. They were 0.91 and 0.93 eV off (root mean square). Half of the valence offsets were within 0.38 eV, but 19 missed by over 1 eV, and the worst by 3.9 eV. Sorted afterwards, those with a face that is said to be made neutral by a partly filled plane, or with a warning of a field, did no better than predicting no change, and those with a gap of over 6 eV were about 1.2 eV off. The work and the dipole are unchecked. About a fifth of the library was added after this comparison: most of its magnets, ordered alloys and semimetals, every crystal of over 24 atoms, and those with Pr, Nd or a noble gas.", "properties": {"valence offset": {"bar": "missed, with a mean error in a change of 0.92 eV, against a bar of 0.35 and 1.76 for predicting no change", "least_change_taken_as_resolved": "0.95 eV"}, "conduction offset": {"bar": "missed, with a mean error in a change of 0.70 eV, against a bar of 0.35 and 1.42 for predicting no change", "least_change_taken_as_resolved": "0.95 eV"}}}, "known_limit": "Our DFT code often warns that a k-mesh, which is shifted off Γ, lacks the crystal's symmetry. For 107 bulk crystals with that warning, the HSE06 gaps were within 0.1 eV of VASP's. Its effect on the slabs is untested.", "warnings": ["Nothing tests how far the two crystals would react in time, or whether this interface could be grown. Other faces, endings or oxygen contents can give very different values."], "substrate": {"formula": "AlAs", "space_group": "F-43m", "lattice_lengths_A": [5.667, 5.667, 5.667], "face": "(110)", "cells_in_the_ending": 1, "outer_planes_before_relaxing": "AlAs, AlAs at 2.0 Å", "on_the_relaxed_bare_face": "each element's outermost atom lies at a depth of 0.0 Å for As and 0.7 Å for Al", "hse06_gap_eV": 1.98, "r2scan_rvv10_gap_without_spin_orbit_coupling_eV": 1.76, "spin_orbit_coupling_included": true, "bare_ionisation_energy_eV": 5.74, "bare_electron_affinity_eV": 3.76}, "film": {"formula": "MgO", "space_group": "Fm-3m", "lattice_lengths_A": [4.185, 4.185, 4.185], "face": "(100)", "cells_in_the_ending": 1, "outer_planes_before_relaxing": "MgO, MgO at 2.1 Å", "on_the_relaxed_bare_face": "each element's outermost atom lies at a depth of 0.0 Å for O and 0.0 Å for Mg", "note": "The lattice lengths are the unstrained crystal's, and the bare levels the strained film's.", "hse06_gap_eV": 6.69, "r2scan_rvv10_gap_without_spin_orbit_coupling_eV": 5.78, "spin_orbit_coupling_included": false, "bare_ionisation_energy_eV": 6.25, "bare_electron_affinity_eV": -0.44}, "fit": "8 cells of MgO(100) on 3 of AlAs(110), with [011] along [001], in 68.1 Å² and 198 atoms; the film is strained by +1.6% and −4.2% in the plane and +0.9% along its normal", "values": {"valence_offset_eV": -2.74, "conduction_offset_eV": 1.97, "work_of_separation_J_per_m2": 0.53, "shortest_distance_across_A": 1.88, "interface_dipole_eV": -2.23, "alignment": "straddling (type I), with the lower conduction edge in AlAs and the higher valence edge in AlAs"}, "standard_errors": {}, "definitions": {"valence_offset_eV": "The film's valence edge less the substrate's.", "conduction_offset_eV": "The film's conduction edge less the substrate's.", "work_of_separation_J_per_m2": "The energy to part the interface into two relaxed slabs, with the film still strained.", "shortest_distance_across_A": "The shortest distance between an atom of the substrate and one of the film.", "interface_dipole_eV": "How far joining raises the film's levels against the substrate's, from where a common vacuum level puts them."}, "search": ["the learned potential PET-MAD, with D3's dispersion, relaxed 32 placings, and has a work of separation of 0.56 J/m² for this one", "AlAs ends, before relaxing and in one cell of its face, in AlAs, AlAs at 2.0 Å", "MgO ends, before relaxing and in one cell of its face, in MgO, MgO at 2.1 Å"], "other_endings": [], "bonding": "shortest distance across 1.88 Å (O–Al, the film's atom first); contacts within 1.17 times their covalent radii and 0.7 Å of both atoms' shortest: O–Al 2.9 per nm² at 1.88 Å, Mg–As 5.9 per nm² at 2.68–2.97 Å", "structure": {"cell_A": [[0.0, 5.667, 0.0], [-12.022, 0.0, 0.0], [0.0, 0.0, 50.4]], "symbols": "Al As Al As Al As Al As Al As Al As Al As Al As Al As Al As Al As Al As Al As Al As Al As Al As Al As Al As Al As Al As Al As Al As Al As Al As Al As Al As Al As Mg O Mg O Mg O Mg O Mg O Mg O Mg O Mg O Mg O Mg O Mg O Mg O Mg O Mg O Mg O Mg O Mg O Mg O Mg O Mg O Mg O Mg O Mg O Mg O Mg O Mg O Mg O Mg O Mg O Mg O Mg O Mg O Mg O Mg O Mg O Mg O Mg O Mg O Mg O Mg O Mg O Mg O Mg O Mg O Mg O Mg O Mg O Mg O Mg O Mg O Mg O Mg O Mg O Mg O Mg O Mg O Mg O Mg O Mg O Mg O Mg O Mg O Mg O Mg O Mg O Mg O Mg O Mg O Mg O Mg O Mg O Mg O", "substrate_atoms": 54, "positions_from_the_learned_potential_A": [[-8.02, 5.24, 7.97], [-6.01, 4.08, 7.29], [-6.01, 2.85, 9.42], [-8.02, 1.43, 9.53], [-8.01, 5.65, 11.53], [-6.01, 4.22, 11.49], [-6.01, 2.83, 13.51], [-8.01, 1.42, 13.51], [-8.01, 0.0, 15.52], [-6.01, 4.25, 15.52], [-6.01, 2.83, 17.52], [-8.01, 1.42, 17.52], [-8.02, 0.0, 19.54], [-6.01, 4.27, 19.48], [-6.01, 2.79, 21.39], [-7.98, 1.38, 21.6], [-7.87, 5.56, 23.59], [-6.01, 4.0, 23.43], [-4.01, 5.24, 7.97], [-2.01, 4.08, 7.29], [-2.0, 2.85, 9.42], [-4.01, 1.43, 9.53], [-4.01, 5.65, 11.53], [-2.0, 4.22, 11.49], [-2.0, 2.83, 13.51], [-4.01, 1.42, 13.51], [-4.01, 0.0, 15.52], [-2.0, 4.25, 15.52], [-2.0, 2.83, 17.52], [-4.01, 1.42, 17.52], [-4.0, 0.0, 19.54], [-2.01, 4.25, 19.52], [-2.1, 2.85, 21.54], [-4.04, 1.38, 21.59], [-4.16, 5.56, 23.59], [-2.05, 4.25, 23.51], [-0.0, 5.24, 7.97], [-10.02, 4.08, 7.29], [-10.02, 2.85, 9.42], [-0.0, 1.43, 9.53], [-12.02, 5.65, 11.53], [-10.02, 4.22, 11.49], [-10.02, 2.83, 13.51], [0.0, 1.42, 13.51], [0.0, 0.0, 15.52], [-10.02, 4.25, 15.52], [-10.02, 2.83, 17.52], [-12.02, 1.42, 17.52], [-0.0, 0.01, 19.5], [-10.02, 4.25, 19.52], [-9.93, 2.85, 21.54], [-0.01, 1.55, 21.46], [-0.01, 5.33, 22.9], [-9.98, 4.25, 23.52], [-9.01, 4.58, 43.09], [-7.51, 0.33, 43.11], [-7.51, 0.33, 40.99], [-9.01, 4.58, 40.97], [-6.01, 1.75, 38.89], [-7.51, 0.33, 38.87], [-7.51, 0.33, 36.77], [-6.01, 4.58, 36.77], [-9.01, 4.58, 34.66], [-7.51, 0.33, 34.66], [-7.51, 0.33, 32.55], [-9.01, 1.75, 32.55], [-9.01, 4.58, 30.43], [-7.49, 0.33, 30.47], [-7.5, 0.35, 28.42], [-8.97, 4.6, 28.32], [-9.15, 4.52, 26.12], [-7.61, 0.42, 25.4], [-6.01, 4.58, 43.09], [-4.51, 0.33, 43.11], [-4.51, 0.33, 40.99], [-6.01, 4.58, 40.97], [-3.0, 1.75, 38.89], [-4.5, 0.33, 38.87], [-4.5, 0.33, 36.77], [-3.0, 4.58, 36.77], [-6.01, 4.58, 34.66], [-4.5, 0.33, 34.66], [-4.5, 0.33, 32.55], [-6.01, 1.75, 32.55], [-6.01, 4.57, 30.45], [-4.52, 0.33, 30.46], [-4.52, 0.35, 28.42], [-6.01, 4.65, 28.18], [-6.01, 4.57, 26.0], [-4.41, 0.42, 25.39], [-3.0, 4.58, 43.09], [-1.5, 0.33, 43.11], [-1.5, 0.33, 40.99], [-3.0, 4.58, 40.97], [-12.02, 1.75, 38.89], [-1.5, 0.33, 38.87], [-1.5, 0.33, 36.77], [-12.02, 4.58, 36.77], [-3.0, 4.58, 34.66], [-1.5, 0.33, 34.66], [-1.5, 0.33, 32.55], [-3.0, 1.75, 32.55], [-3.01, 4.58, 30.43], [-1.52, 0.33, 30.47], [-1.5, 0.32, 28.33], [-3.05, 4.61, 28.32], [-2.87, 4.52, 26.11], [-1.48, 0.33, 26.28], [-12.02, 4.58, 43.09], [-10.52, 0.33, 43.11], [-10.52, 0.33, 40.99], [-12.02, 4.58, 40.97], [-9.01, 1.75, 38.89], [-10.52, 0.33, 38.87], [-10.51, 0.33, 36.77], [-9.01, 4.58, 36.77], [-12.02, 4.58, 34.66], [-10.51, 0.33, 34.66], [-10.51, 0.33, 32.55], [-12.02, 1.75, 32.55], [-12.02, 4.59, 30.44], [-10.5, 0.33, 30.47], [-10.51, 0.32, 28.33], [-12.02, 4.58, 28.4], [-12.02, 4.55, 26.2], [-10.53, 0.33, 26.28], [-9.01, 1.75, 43.09], [-7.51, 3.17, 43.11], [-7.51, 3.17, 40.99], [-9.01, 1.75, 40.97], [-6.01, 4.58, 38.89], [-7.51, 3.17, 38.87], [-7.51, 3.17, 36.77], [-6.01, 1.75, 36.77], [-9.01, 1.75, 34.66], [-7.51, 3.17, 34.66], [-7.51, 3.17, 32.55], [-9.01, 4.58, 32.55], [-9.01, 1.75, 30.44], [-7.5, 3.17, 30.44], [-7.49, 3.16, 28.23], [-8.97, 1.72, 28.33], [-9.09, 1.77, 26.14], [-7.56, 3.18, 26.21], [-6.01, 1.75, 43.09], [-4.51, 3.17, 43.11], [-4.51, 3.17, 40.99], [-6.01, 1.75, 40.97], [-3.0, 4.58, 38.89], [-4.5, 3.17, 38.87], [-4.5, 3.17, 36.77], [-3.0, 1.75, 36.77], [-6.01, 1.75, 34.66], [-4.5, 3.17, 34.66], [-4.5, 3.17, 32.55], [-6.01, 4.58, 32.55], [-6.01, 1.77, 30.44], [-4.52, 3.18, 30.44], [-4.53, 3.16, 28.23], [-6.01, 1.73, 28.33], [-6.01, 1.95, 25.59], [-4.46, 3.18, 26.21], [-3.0, 1.75, 43.09], [-1.5, 3.17, 43.11], [-1.5, 3.17, 40.99], [-3.0, 1.75, 40.97], [-12.02, 4.58, 38.89], [-1.5, 3.17, 38.87], [-1.5, 3.17, 36.77], [-12.02, 1.75, 36.77], [-3.0, 1.75, 34.66], [-1.5, 3.17, 34.66], [-1.5, 3.17, 32.55], [-3.0, 4.58, 32.55], [-3.01, 1.75, 30.44], [-1.52, 3.16, 30.46], [-1.5, 3.16, 28.36], [-3.05, 1.72, 28.33], [-2.93, 1.77, 26.13], [-1.45, 3.12, 26.37], [-12.02, 1.75, 43.09], [-10.52, 3.17, 43.11], [-10.52, 3.17, 40.99], [-12.02, 1.75, 40.97], [-9.01, 4.58, 38.89], [-10.52, 3.17, 38.87], [-10.51, 3.17, 36.77], [-9.01, 1.75, 36.77], [-12.02, 1.75, 34.66], [-10.51, 3.17, 34.66], [-10.51, 3.17, 32.55], [-12.02, 4.58, 32.55], [-12.02, 1.74, 30.45], [-10.5, 3.16, 30.46], [-10.52, 3.16, 28.36], [-12.02, 1.73, 28.42], [-12.02, 1.73, 26.31], [-10.57, 3.12, 26.38]], "relaxed_positions_A": [[-8.02, 5.24, 7.97], [-6.01, 4.08, 7.29], [-6.01, 2.85, 9.42], [-8.02, 1.43, 9.53], [-8.01, 5.65, 11.53], [-6.01, 4.22, 11.49], [-6.01, 2.83, 13.51], [-8.01, 1.42, 13.51], [-8.01, 0.0, 15.52], [-6.01, 4.25, 15.52], [-6.01, 2.83, 17.52], [-8.01, 1.42, 17.52], [-8.02, 0.0, 19.55], [-6.01, 4.27, 19.48], [-6.01, 2.78, 21.4], [-7.98, 1.36, 21.61], [-7.87, 5.54, 23.61], [-6.01, 4.0, 23.44], [-4.01, 5.24, 7.97], [-2.01, 4.08, 7.29], [-2.0, 2.85, 9.42], [-4.01, 1.43, 9.53], [-4.01, 5.65, 11.53], [-2.0, 4.22, 11.49], [-2.0, 2.83, 13.51], [-4.01, 1.42, 13.51], [-4.01, 0.0, 15.52], [-2.0, 4.25, 15.52], [-2.0, 2.83, 17.52], [-4.01, 1.42, 17.52], [-4.0, 0.0, 19.55], [-2.01, 4.24, 19.52], [-2.1, 2.85, 21.54], [-4.04, 1.36, 21.61], [-4.15, 5.54, 23.61], [-2.05, 4.23, 23.52], [-0.0, 5.24, 7.97], [-10.02, 4.08, 7.29], [-10.02, 2.85, 9.42], [-0.0, 1.43, 9.53], [-12.02, 5.65, 11.53], [-10.02, 4.22, 11.49], [-10.02, 2.83, 13.51], [0.0, 1.42, 13.51], [0.0, 0.0, 15.52], [-10.02, 4.25, 15.52], [-10.02, 2.83, 17.52], [-12.02, 1.42, 17.52], [0.0, 0.0, 19.51], [-10.01, 4.24, 19.52], [-9.92, 2.85, 21.54], [0.0, 1.54, 21.48], [0.0, 5.33, 22.96], [-9.97, 4.23, 23.52], [-9.02, 4.6, 43.16], [-7.51, 0.35, 43.17], [-7.51, 0.35, 41.06], [-9.02, 4.6, 41.04], [-6.01, 1.77, 38.95], [-7.51, 0.35, 38.93], [-7.51, 0.35, 36.84], [-6.01, 4.6, 36.84], [-9.01, 4.6, 34.73], [-7.51, 0.35, 34.73], [-7.51, 0.35, 32.62], [-9.01, 1.77, 32.62], [-9.01, 4.59, 30.49], [-7.5, 0.34, 30.51], [-7.5, 0.37, 28.48], [-8.97, 4.62, 28.35], [-9.14, 4.54, 26.17], [-7.61, 0.43, 25.39], [-6.01, 4.6, 43.16], [-4.51, 0.35, 43.17], [-4.51, 0.35, 41.06], [-6.01, 4.6, 41.04], [-3.01, 1.77, 38.95], [-4.51, 0.35, 38.93], [-4.51, 0.35, 36.84], [-3.0, 4.6, 36.84], [-6.01, 4.6, 34.73], [-4.51, 0.35, 34.73], [-4.51, 0.35, 32.62], [-6.01, 1.77, 32.62], [-6.01, 4.59, 30.52], [-4.52, 0.34, 30.51], [-4.52, 0.37, 28.48], [-6.01, 4.67, 28.21], [-6.01, 4.58, 26.05], [-4.41, 0.43, 25.38], [-3.01, 4.6, 43.16], [-1.5, 0.35, 43.17], [-1.5, 0.35, 41.06], [-3.01, 4.6, 41.04], [-12.02, 1.77, 38.95], [-1.5, 0.35, 38.93], [-1.5, 0.35, 36.84], [-12.02, 4.6, 36.84], [-3.0, 4.6, 34.73], [-1.5, 0.35, 34.73], [-1.5, 0.35, 32.62], [-3.0, 1.77, 32.62], [-3.01, 4.59, 30.49], [-1.52, 0.35, 30.51], [-1.51, 0.34, 28.37], [-3.05, 4.62, 28.35], [-2.88, 4.54, 26.17], [-1.49, 0.35, 26.3], [-12.02, 4.6, 43.16], [-10.52, 0.35, 43.17], [-10.52, 0.35, 41.06], [-12.02, 4.6, 41.04], [-9.02, 1.77, 38.95], [-10.52, 0.35, 38.93], [-10.52, 0.35, 36.84], [-9.01, 4.6, 36.84], [-12.02, 4.6, 34.73], [-10.52, 0.35, 34.73], [-10.52, 0.35, 32.62], [-12.02, 1.77, 32.62], [-12.02, 4.6, 30.49], [-10.5, 0.35, 30.51], [-10.51, 0.34, 28.37], [-12.02, 4.6, 28.43], [-12.02, 4.56, 26.27], [-10.53, 0.35, 26.3], [-9.02, 1.77, 43.16], [-7.51, 3.18, 43.17], [-7.51, 3.18, 41.06], [-9.02, 1.77, 41.04], [-6.01, 4.6, 38.95], [-7.51, 3.18, 38.93], [-7.51, 3.18, 36.84], [-6.01, 1.77, 36.84], [-9.01, 1.77, 34.73], [-7.51, 3.18, 34.73], [-7.51, 3.18, 32.62], [-9.01, 4.6, 32.62], [-9.01, 1.77, 30.49], [-7.5, 3.19, 30.48], [-7.49, 3.17, 28.27], [-8.97, 1.74, 28.36], [-9.09, 1.8, 26.17], [-7.55, 3.2, 26.24], [-6.01, 1.77, 43.16], [-4.51, 3.18, 43.17], [-4.51, 3.18, 41.06], [-6.01, 1.77, 41.04], [-3.01, 4.6, 38.95], [-4.51, 3.18, 38.93], [-4.51, 3.18, 36.84], [-3.0, 1.77, 36.84], [-6.01, 1.77, 34.73], [-4.51, 3.18, 34.73], [-4.51, 3.18, 32.62], [-6.01, 4.6, 32.62], [-6.01, 1.78, 30.5], [-4.52, 3.19, 30.48], [-4.53, 3.17, 28.27], [-6.01, 1.74, 28.37], [-6.01, 1.97, 25.61], [-4.46, 3.2, 26.24], [-3.01, 1.77, 43.16], [-1.5, 3.18, 43.17], [-1.5, 3.18, 41.06], [-3.01, 1.77, 41.04], [-12.02, 4.6, 38.95], [-1.5, 3.18, 38.93], [-1.5, 3.18, 36.84], [-12.02, 1.77, 36.84], [-3.0, 1.77, 34.73], [-1.5, 3.18, 34.73], [-1.5, 3.18, 32.62], [-3.0, 4.6, 32.62], [-3.01, 1.77, 30.49], [-1.52, 3.18, 30.5], [-1.5, 3.17, 28.4], [-3.05, 1.74, 28.36], [-2.93, 1.8, 26.17], [-1.45, 3.14, 26.4], [-12.02, 1.77, 43.16], [-10.52, 3.18, 43.17], [-10.52, 3.18, 41.06], [-12.02, 1.77, 41.04], [-9.02, 4.6, 38.95], [-10.52, 3.18, 38.93], [-10.52, 3.18, 36.84], [-9.01, 1.77, 36.84], [-12.02, 1.77, 34.73], [-10.52, 3.18, 34.73], [-10.52, 3.18, 32.62], [-12.02, 4.6, 32.62], [-12.02, 1.76, 30.5], [-10.5, 3.18, 30.5], [-10.52, 3.17, 28.4], [-12.02, 1.74, 28.45], [-12.02, 1.75, 26.34], [-10.56, 3.14, 26.4]], "largest_force_eV_per_A": 0.047}, "run_times": ["structure search with the learned potential PET-MAD and D3 (198 atoms): 292 s on 16 vCPUs (AMD EPYC).", "r²SCAN+rVV10 potentials and edges of a bulk crystal in our DFT code, 2 runs (2 atoms): 4 to 6 s each on 16 vCPUs (AMD EPYC, Intel Xeon).", "HSE06 band edges of a bulk crystal in our DFT code, 2 runs (2 atoms): 4 to 6 s each on 16 vCPUs (AMD EPYC).", "r²SCAN+rVV10 relaxation of a slab in our DFT code, 3 runs (54 to 198 atoms): 51 to 982 s each on 16 vCPUs (AMD EPYC, Intel Xeon).", "r²SCAN+rVV10 single point of a slab in our DFT code, 3 runs (54 to 198 atoms): 19 to 199 s each on 16 vCPUs (AMD EPYC, Intel Xeon)."]}